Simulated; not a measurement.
{"series": "Clusters of 3 atoms on bare TaC(100)", "what_changes": "the metal", "about": "These values are gathered from the members' own records, and the series may have further members that aren't given here. A pair of members is compared in the methods that have both. The methods disagree on it if two put it in opposite orders, each by more than any stated margin, and it's otherwise too close to tell if one is within that margin. Signs are counted likewise. A percentage is null where the mean size is within the margin. Agreement between methods doesn't show that they're right.", "quantities": [{"quantity": "heaped less flat, for the whole cluster (positive if flat is lower), in eV", "methods_and_checks": ["Slab DFT in our DFT code, on the lowest flat and heaped clusters that a search with learned potentials and DFT found. Each semilocal method relaxed those, and any hybrid's or VASP's values are single points. A positive binding is a gain. One that breaks or much stretches a bond of the slab counts as reacted, and is used only where no other was found, or where most clusters react. A cluster is heaped if an atom sits on top of others, or stands over 1.2 Å above one and clearly further from the slab, so an upright one counts. Any other is called flat, and can be tilted, puckered or even three-dimensional. Either may be a saddle. This method missed our own marks against measurements. In r²SCAN+rVV10, dimers' binding on metals had a median error of 47% (0.09 eV; always guessing the measured median gives 34%), too strong in 6 of 14, with the right sign in 10 of 11 changes over 0.1 eV. Lone atoms' binding, nearly all on metals, had a median error of 26% (0.53 eV; always guessing the measured median gives 15%), too strong in 21 of 26, with the right sign in 48 of 62 changes over 0.1 eV. Whether the flat cluster of six is the lower gave the observed wetting in 50 of 59 pairs, and wrongly said 'wets' in 9 and 'does not wet' in 0, while guessing that metals alone are wetted gets 50. No nitride, silica or passivated face was among these. The search can miss a form's lowest cluster, and the slab, its mesh or a sheet's cell can be too small. A search of twice the effort from another seed, on 25 random pairs whose surface mostly stays intact, ended over 0.1 eV lower for 8 of 129 structures and as much higher for 1 (by at most 1.2 eV, or 11% of that one's binding against free atoms). It found 6 forms that the first hadn't, and missed 3. With a denser mesh (and a metal one layer thicker) or a wider sheet, the binding per atom of 12 clusters of four against free atoms moved by at most 0.09 eV (2%). Heaped less flat moved by at most 0.11 eV (10% of its mean size), but for one case whose new search missed the lowest heap, by 2.0 eV."], "members": [{"member": "Ag", "r²SCAN+rVV10": 0.4, "RPBE": 0.07, "PBEsol": 0.32}, {"member": "Al", "r²SCAN+rVV10": 1.19, "RPBE": 0.83, "PBEsol": 1.13}, {"member": "Au", "r²SCAN+rVV10": 0.42, "RPBE": 0.23, "PBEsol": 0.3}, {"member": "Bi", "r²SCAN+rVV10": 1.47}, {"member": "Cu", "r²SCAN+rVV10": 0.63, "RPBE": 0.26, "PBEsol": 0.63}, {"member": "Fe", "r²SCAN+rVV10": 2.0, "RPBE": 1.68}, {"member": "Ir", "r²SCAN+rVV10": 1.24, "RPBE": 0.76, "PBEsol": 1.34}, {"member": "Mn", "r²SCAN+rVV10": 0.9, "RPBE": 0.44, "PBEsol": 0.85}, {"member": "Pt", "note": "Its own record lists doubts.", "r²SCAN+rVV10": 0.52, "RPBE": 0.11, "PBEsol": 0.63}, {"member": "Re", "r²SCAN+rVV10": 2.58, "RPBE": 2.34, "PBEsol": 2.82}, {"member": "Rh", "r²SCAN+rVV10": 1.97, "RPBE": 1.58, "PBEsol": 2.1}, {"member": "Ru", "r²SCAN+rVV10": 1.97, "RPBE": 1.65, "PBEsol": 2.19}], "agreement": {"margin": 0.05, "all methods": {"on_each_member's_sign": {"agree": 11, "disagree": 0}, "on_each_pair's_order": {"agree": 46, "disagree": 2, "too_close_to_tell": 7}}, "RPBE against r²SCAN+rVV10": {"on_each_member's_sign": {"agree": 11, "disagree": 0}, "on_each_pair's_order": {"agree": 47, "disagree": 1, "too_close_to_tell": 7}, "mean_difference": -0.352, "mean_absolute_difference_as_percent_of_the_mean_size": 28.0, "mean_absolute_difference_in_changes_between_members_as_percent_of_their_mean_size": 11.3}, "PBEsol against r²SCAN+rVV10": {"on_each_member's_sign": {"agree": 10, "disagree": 0}, "on_each_pair's_order": {"agree": 41, "disagree": 0, "too_close_to_tell": 4}, "mean_difference": 0.049, "mean_absolute_difference_as_percent_of_the_mean_size": 9.4, "mean_absolute_difference_in_changes_between_members_as_percent_of_their_mean_size": 17.2}}}, {"quantity": "binding per atom, against lone adatoms, in eV", "methods_and_checks": ["Slab DFT in our DFT code, on the lowest flat and heaped clusters that a search with learned potentials and DFT found. Each semilocal method relaxed those, and any hybrid's or VASP's values are single points. A positive binding is a gain. One that breaks or much stretches a bond of the slab counts as reacted, and is used only where no other was found, or where most clusters react. A cluster is heaped if an atom sits on top of others, or stands over 1.2 Å above one and clearly further from the slab, so an upright one counts. Any other is called flat, and can be tilted, puckered or even three-dimensional. Either may be a saddle. This method missed our own marks against measurements. In r²SCAN+rVV10, dimers' binding on metals had a median error of 47% (0.09 eV; always guessing the measured median gives 34%), too strong in 6 of 14, with the right sign in 10 of 11 changes over 0.1 eV. Lone atoms' binding, nearly all on metals, had a median error of 26% (0.53 eV; always guessing the measured median gives 15%), too strong in 21 of 26, with the right sign in 48 of 62 changes over 0.1 eV. Whether the flat cluster of six is the lower gave the observed wetting in 50 of 59 pairs, and wrongly said 'wets' in 9 and 'does not wet' in 0, while guessing that metals alone are wetted gets 50. No nitride, silica or passivated face was among these. The search can miss a form's lowest cluster, and the slab, its mesh or a sheet's cell can be too small. A search of twice the effort from another seed, on 25 random pairs whose surface mostly stays intact, ended over 0.1 eV lower for 8 of 129 structures and as much higher for 1 (by at most 1.2 eV, or 11% of that one's binding against free atoms). It found 6 forms that the first hadn't, and missed 3. With a denser mesh (and a metal one layer thicker) or a wider sheet, the binding per atom of 12 clusters of four against free atoms moved by at most 0.09 eV (2%). Heaped less flat moved by at most 0.11 eV (10% of its mean size), but for one case whose new search missed the lowest heap, by 2.0 eV."], "members": [{"member": "Ag", "r²SCAN+rVV10": 0.44, "RPBE": 0.22, "PBEsol": 0.45}, {"member": "Al", "r²SCAN+rVV10": 0.27, "RPBE": 0.28, "PBEsol": 0.28}, {"member": "Au", "r²SCAN+rVV10": 0.18, "RPBE": 0.04, "PBEsol": 0.24}, {"member": "Bi", "r²SCAN+rVV10": -0.24, "RPBE": -0.09, "PBEsol": -0.26}, {"member": "Co", "r²SCAN+rVV10": 0.77, "RPBE": 0.69}, {"member": "Cu", "r²SCAN+rVV10": 0.69, "RPBE": 0.54, "PBEsol": 0.65}, {"member": "Fe", "r²SCAN+rVV10": 0.49, "RPBE": 0.59}, {"member": "In", "r²SCAN+rVV10": 0.29, "RPBE": 0.27, "PBEsol": 0.29}, {"member": "Ir", "r²SCAN+rVV10": 0.73, "RPBE": 0.58, "PBEsol": 0.75}, {"member": "Mg", "r²SCAN+rVV10": 0.51, "RPBE": 0.46, "PBEsol": 0.46}, {"member": "Mn", "r²SCAN+rVV10": 0.59, "RPBE": 0.57, "PBEsol": 0.66}, {"member": "Mo", "r²SCAN+rVV10": 1.16, "RPBE": 1.19, "PBEsol": 1.38}, {"member": "Nb", "note": "Its own record lists doubts.", "r²SCAN+rVV10": 1.03, "RPBE": 1.06, "PBEsol": 1.21}, {"member": "Ni", "r²SCAN+rVV10": 0.68, "RPBE": 0.56}, {"member": "Pd", "note": "Its own record lists doubts.", "r²SCAN+rVV10": 0.39, "RPBE": 0.27, "PBEsol": 0.4}, {"member": "Pt", "note": "Its own record lists doubts.", "r²SCAN+rVV10": 0.47, "RPBE": 0.34, "PBEsol": 0.5}, {"member": "Re", "r²SCAN+rVV10": 1.36, "RPBE": 1.33, "PBEsol": 1.46}, {"member": "Rh", "r²SCAN+rVV10": 0.44, "RPBE": 0.31, "PBEsol": 0.44}, {"member": "Ru", "r²SCAN+rVV10": 0.68, "RPBE": 0.57, "PBEsol": 0.69}, {"member": "Sb", "r²SCAN+rVV10": -0.3, "RPBE": -0.26, "PBEsol": -0.22}, {"member": "Sn", "note": "Its own record lists doubts.", "r²SCAN+rVV10": 0.02, "RPBE": 0.06, "PBEsol": 0.08}, {"member": "Ta", "note": "Its own record lists doubts.", "r²SCAN+rVV10": 1.18, "RPBE": 1.19, "PBEsol": 1.32}, {"member": "Ti", "r²SCAN+rVV10": 0.6, "RPBE": 0.63, "PBEsol": 0.71}, {"member": "W", "r²SCAN+rVV10": 1.52, "RPBE": 1.46, "PBEsol": 1.6}, {"member": "Zn", "r²SCAN+rVV10": 0.49, "RPBE": 0.21, "PBEsol": 0.46}], "agreement": {"margin": 0.04, "RPBE against r²SCAN+rVV10": {"on_each_member's_sign": {"agree": 23, "disagree": 0, "too_close_to_tell": 2}, "on_each_pair's_order": {"agree": 253, "disagree": 12, "too_close_to_tell": 35}, "mean_difference": -0.0548, "mean_absolute_difference_as_percent_of_the_mean_size": 14.5, "mean_absolute_difference_in_changes_between_members_as_percent_of_their_mean_size": 23.2}, "PBEsol against r²SCAN+rVV10": {"on_each_member's_sign": {"agree": 21, "disagree": 0, "too_close_to_tell": 1}, "on_each_pair's_order": {"agree": 208, "disagree": 1, "too_close_to_tell": 22}, "mean_difference": 0.0477, "mean_absolute_difference_as_percent_of_the_mean_size": 9.8, "mean_absolute_difference_in_changes_between_members_as_percent_of_their_mean_size": 14.9}}}, {"quantity": "energy per atom over the bulk metal, in eV", "methods_and_checks": ["Slab DFT in our DFT code, on the lowest flat and heaped clusters that a search with learned potentials and DFT found. Each semilocal method relaxed those, and any hybrid's or VASP's values are single points. A positive binding is a gain. One that breaks or much stretches a bond of the slab counts as reacted, and is used only where no other was found, or where most clusters react. A cluster is heaped if an atom sits on top of others, or stands over 1.2 Å above one and clearly further from the slab, so an upright one counts. Any other is called flat, and can be tilted, puckered or even three-dimensional. Either may be a saddle. This method missed our own marks against measurements. In r²SCAN+rVV10, dimers' binding on metals had a median error of 47% (0.09 eV; always guessing the measured median gives 34%), too strong in 6 of 14, with the right sign in 10 of 11 changes over 0.1 eV. Lone atoms' binding, nearly all on metals, had a median error of 26% (0.53 eV; always guessing the measured median gives 15%), too strong in 21 of 26, with the right sign in 48 of 62 changes over 0.1 eV. Whether the flat cluster of six is the lower gave the observed wetting in 50 of 59 pairs, and wrongly said 'wets' in 9 and 'does not wet' in 0, while guessing that metals alone are wetted gets 50. No nitride, silica or passivated face was among these. The search can miss a form's lowest cluster, and the slab, its mesh or a sheet's cell can be too small. A search of twice the effort from another seed, on 25 random pairs whose surface mostly stays intact, ended over 0.1 eV lower for 8 of 129 structures and as much higher for 1 (by at most 1.2 eV, or 11% of that one's binding against free atoms). It found 6 forms that the first hadn't, and missed 3. With a denser mesh (and a metal one layer thicker) or a wider sheet, the binding per atom of 12 clusters of four against free atoms moved by at most 0.09 eV (2%). Heaped less flat moved by at most 0.11 eV (10% of its mean size), but for one case whose new search missed the lowest heap, by 2.0 eV."], "members": [{"member": "Ag", "r²SCAN+rVV10": 0.91, "RPBE": 0.64, "PBEsol": 0.82}, {"member": "Al", "r²SCAN+rVV10": 0.12, "RPBE": 0.23, "PBEsol": 0.15}, {"member": "Au", "r²SCAN+rVV10": 0.72, "RPBE": 0.35, "PBEsol": 0.67}, {"member": "Co", "r²SCAN+rVV10": 1.15, "RPBE": 1.01}, {"member": "Cu", "r²SCAN+rVV10": 0.9, "RPBE": 0.74, "PBEsol": 0.82}, {"member": "Fe", "r²SCAN+rVV10": 1.21, "RPBE": 1.07}, {"member": "Ir", "r²SCAN+rVV10": 1.17, "RPBE": 0.96, "PBEsol": 1.17}, {"member": "Mg", "r²SCAN+rVV10": 0.03, "RPBE": 0.21, "PBEsol": 0.04}, {"member": "Mo", "r²SCAN+rVV10": 1.83, "RPBE": 1.66, "PBEsol": 1.75}, {"member": "Nb", "note": "Its own record lists doubts.", "r²SCAN+rVV10": 1.4, "RPBE": 1.36, "PBEsol": 1.41}, {"member": "Ni", "r²SCAN+rVV10": 0.77, "RPBE": 0.58}, {"member": "Pd", "note": "Its own record lists doubts.", "r²SCAN+rVV10": 0.43, "RPBE": 0.19, "PBEsol": 0.33}, {"member": "Pt", "note": "Its own record lists doubts.", "r²SCAN+rVV10": 0.57, "RPBE": 0.34, "PBEsol": 0.52}, {"member": "Re", "r²SCAN+rVV10": 2.28, "RPBE": 2.08, "PBEsol": 2.26}, {"member": "Rh", "r²SCAN+rVV10": 0.62, "RPBE": 0.44, "PBEsol": 0.63}, {"member": "Ru", "r²SCAN+rVV10": 1.38, "RPBE": 1.19, "PBEsol": 1.42}, {"member": "Ta", "note": "Its own record lists doubts.", "r²SCAN+rVV10": 1.9, "RPBE": 1.8, "PBEsol": 1.83}, {"member": "Ti", "r²SCAN+rVV10": 0.71, "RPBE": 0.83, "PBEsol": 0.79}, {"member": "W", "r²SCAN+rVV10": 2.55, "RPBE": 2.33, "PBEsol": 2.4}, {"member": "Zn", "r²SCAN+rVV10": 0.5, "RPBE": 0.43, "PBEsol": 0.46}], "agreement": {"margin": 0.04, "RPBE against r²SCAN+rVV10": {"on_each_member's_sign": {"agree": 19, "disagree": 0, "too_close_to_tell": 1}, "on_each_pair's_order": {"agree": 174, "disagree": 6, "too_close_to_tell": 10}, "mean_difference": -0.135, "mean_absolute_difference_as_percent_of_the_mean_size": 16.7, "mean_absolute_difference_in_changes_between_members_as_percent_of_their_mean_size": 19.2}, "PBEsol against r²SCAN+rVV10": {"on_each_member's_sign": {"agree": 16, "disagree": 0, "too_close_to_tell": 1}, "on_each_pair's_order": {"agree": 130, "disagree": 0, "too_close_to_tell": 6}, "mean_difference": -0.0324, "mean_absolute_difference_as_percent_of_the_mean_size": 5.0, "mean_absolute_difference_in_changes_between_members_as_percent_of_their_mean_size": 8.2}}}]}